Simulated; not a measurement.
{"formula": "AuInF6", "space_group": "P4_12_12", "property": "orbital make-up of the electronic states", "method": {"name": "r²SCAN, with Löwdin's projections of the states", "program": "our DFT code", "known_error": "In our tests on 61 crystals, our DFT code and VASP agreed within 0.05 eV on a centre and 1 point on a share nine times in ten, but another choice of orbitals often changes a share by 10 to 60% of itself, and typically moves a centre by 0.1 eV, or by 0.3 for an early metal's d and 0.7 for a metal's p."}, "notes": ["Our DFT code projects the states on free atoms' orbitals, made orthogonal by Löwdin's method, and our own script averages over energy, so counts and shares are approximate.", "A shell's centre is the mean energy of the middle 80% of its filled states, over all its element's atoms, and its marks are the means around their 10% and 90% points. Its count includes its share of the bonds, so a formally empty shell has one too.", "What a shell has below the lowest energy that is counted, as in the 2s bands of N, O and F, is left out, so its count can be short.", "Energies are from the valence-band top, and states are counted down to −12 eV, or −17 for In 5s. A shell may have gaps between its marks, so its centre is a mean and needn't be a level. Weight in a distant band can pull a mark far out, and the centre too.", "The shares of the highest filled and the lowest empty state are means over any states that are degenerate with them. Those within 0.3 eV can differ, since a flatter band nearby can outweigh that state.", "The rest of the states lies in shells that aren't named, such as most elements' outer s, or in no orbital, as between the atoms. Most metals' empty p shells aren't projected on, so their neighbours' counts and shares take in part of that weight.", "These states are calculated without spin–orbit coupling, which would split Au 5d and In 5p.", "The remaining notes are on the crystal's structure and ground state.", "In our tests on compounds of Rh, Ir, Pd, Pt or Au with oxygen or a halogen, the gap in r²SCAN was typically 30 to 50% narrower than HSE06's, which may itself be too wide.", "With spin–orbit coupling a gap in r²SCAN is usually too narrow, so it needn't be nearer the real one than the gap without."], "caution": "The crystal's structure or ground state is in some doubt; see the notes after the results.", "values": {"filled_shells": {"Au 5d": {"electrons_per_atom": 8.6, "centre_eV": -2.52, "lower_mark_eV": -5.8, "upper_mark_eV": -0.2}, "In 5s": {"electrons_per_atom": 0.4, "centre_eV": -5.09, "lower_mark_eV": -6.4, "upper_mark_eV": -2.9}, "In 5p": {"electrons_per_atom": 0.5, "centre_eV": -3.44, "lower_mark_eV": -5.6, "upper_mark_eV": -1.6}, "F 2p": {"electrons_per_atom": 5.5, "centre_eV": -2.46, "lower_mark_eV": -5.1, "upper_mark_eV": -0.6}}, "shares_within_0.3_eV_of_the_valence_band_top_percent": {"F 2p": 57, "Au 5d": 41, "the rest": 1}, "shares_within_0.3_eV_of_the_conduction_band_bottom_percent": {"Au 5d": 49, "F 2p": 45, "In 5p": 1, "In 5s": 1, "the rest": 4}, "shares_of_the_highest_filled_state_percent": {"F 2p": 57, "Au 5d": 41, "the rest": 2}, "shares_of_the_lowest_empty_state_percent": {"Au 5d": 49, "F 2p": 44, "In 5s": 2, "In 5p": 1, "the rest": 5}}, "structure": {"cell": {"a": 5.661, "c": 27.334}, "sites": [["Au", "8b", 0.0082, 0.1693, 0.1175], ["In", "8b", 0.1647, 0.6706, 0.4839], ["F", "4a", 0.149, 0.149, 0], ["F", "4a", 0.5783, 0.5783, 0], ["F", "8b", 0.0069, 0.5653, 0.6625], ["F", "8b", 0.0215, 0.1769, 0.8297], ["F", "8b", 0.0346, 0.8935, 0.0763], ["F", "8b", 0.0547, 0.6172, 0.9991], ["F", "8b", 0.1622, 0.3304, 0.3178]], "relaxed_in": "r²SCAN", "starting_structure": "a guess, made by putting other elements into another crystal's structure, and relaxing or resizing it with learned potentials"}, "ground_state": {"method": "r²SCAN", "program": "our DFT code", "energy_above_hull_meV_per_atom": 0, "magnetic_order": "none"}, "notes_on_the_results": {"notes": ["The remaining notes are on the crystal's structure and ground state.", "The ground state's band edges weren't searched for again with spin–orbit coupling, so its gap with that may be too wide."]}, "run_times": {"this_property": ["Our DFT code, r²SCAN single point with density of states (64 atoms, 75 k-points, 300-point k-mesh for the density of states): 8.3 min on 16 vCPUs (Intel Xeon)."]}}